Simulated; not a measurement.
{"reaction": "Al(CH3)3 + HCl → Al(CH3)2Cl + CH4", "what": "Protolysis in the gas: the Cl of HCl takes the place of CH3 on Al, and that leaves with its H.", "about": "One reaction of two uncharged molecules in the gas. The first is a precursor for atomic layer or chemical vapour deposition, a fragment of one or the product of its earlier exchanges, and the other a co-reactant, etchant, by-product or radical that it may meet. Such reactions run where doses overlap, and are only analogues of those on a surface. The reaction was listed by rule, so the same pair may react faster in another way, and its molecules may never have been made. Each is taken as a monomer, though some, such as BH3 and many of Al's, dimerise. Formulas show which atoms are joined, and no multiple bonds.", "method": {"program": "PySCF 2.15.1, in Gaussian basis sets with density fitting. Elements beyond Kr have scalar-relativistic core potentials, and lighter ones no relativity.", "search": "The learned potential OrbMol-v2 searched each molecule's shapes, conformers and spins. It sought the path from random guesses with the bonds half made, and by drawing the free molecules together, and followed each saddle down on both sides. Isomers of one complex are taken to interconvert freely.", "structures": "The lowest few forms of each molecule and the lowest path's saddles were relaxed in ωB97X-D3(BJ), in def2-TZVP with def2-SVP on C and H. So were that path's intermediates, and the reactants' complex and the deepest one where the potential binds them by over 34 kJ/mol, in one whole spin. That functional also gave the harmonic vibrations (by finite differences), the dipoles, the Mayer bond orders and the Hirshfeld charges, whose free atoms are spherical, spin-restricted Hartree–Fock ones.", "energies": "Single points on those structures in def2-TZVPD, with no counterpoise correction. ωB97M-V is the main method, and each molecule has the spin that is lowest in it. Open shells are unrestricted, and so is a singlet saddle, pair's complex or molecule with a partly filled d shell, where ωB97X-D3(BJ) finds that lower. Those states were tested for stability only in that functional, from which the others start. The d⁰ molecules of Cr, Ru and Os were tested too, unless a doubt says otherwise, but are taken as open shells only where all four functionals prefer that by 8 kJ/mol or more, since exact exchange favours it. Other singlet molecules are restricted and untested. r²SCAN has no exact exchange, and usually puts barriers too low. Spin–orbit coupling is left out, but for the levels of free O, OH and halogen atoms, which are from separate first-order PBE0 runs in our DFT code.", "CCSD(T)": "On restricted Hartree–Fock orbitals with a frozen core, in def2-TZVPP, plus MP2's change on going to def2-QZVPP. It isn't extrapolated to a complete basis. Transition metals' outer s and p shells, and the d shells of Ga to Br and In to I, are correlated in these valence bases with no counterpoise correction, which overbinds their saddles and complexes (by up to 26 kJ/mol, or 39%, in a few tests in MP2).", "thermal_terms": "Ideal gases at 1 bar, of rigid rotors with unscaled harmonic vibrations, each in one conformer. The entropy of modes under about 100 cm⁻¹ is damped by Grimme's formula. All the methods share these terms.", "rates": "Transition-state theory from the free reactants over each saddle, with Eckart's tunnelling. That is in series with their meeting, as hard spheres 5 Å across, and with the products' parting, by detailed balance with such a meeting (or for a single product, with its falling apart at kT/h). They're forward rates, in the limit of high pressure, with any complex in a steady state. An error of 10 kJ/mol changes one eightfold at 300 °C. The shared entropies' error can be tenfold too, and isn't in the spread."}, "known_errors": ["Against measurements on small molecules, ωB97M-V missed three of our five marks. Its reaction enthalpies are off by 7 kJ/mol on average (8%) in 27 cases with no transition metal, which passed, and by 20 (24%) in 14 with one, which missed. Its 16 rates of abstraction are off threefold on average, which passed. Its 12 other rates are off twentyfold, and their changes between like cases by 106%, which missed. The worst are its only two of transition metals: Ti(NMe2)4 with NH3 is ten million times too slow, for no known reason, and Fe(CO)4 with H2, which changes spin, 20,000 times too fast. Its 20 activation energies are off by 7 kJ/mol (42%), which missed. In that order CCSD(T), which lacks that Ti case, is off by 6%, 16%, elevenfold, eightfold and 21%. Four more cases have no calculated rate. Nearly all the rates are of silanes and germanes, and none is of Mo, W, Ru, Rh or Ir, nor of an exchange between centres, a silylation, an addition to an oxo or a transfer of O.", "In 47 random cases with a rate, most of them small, a separate search from other random starts gave one over ten times higher in 1 (2%), by 300,000 times, and over ten times lower in 2.", "DFT refines only the potential's lowest saddle for a stage, unless that fails. "], "molecules": {"Al(CH3)3": {"spin": "singlet", "reacting_bonds": ["Al–C 1.96 Å, order 1.05"], "dipole_D": 0.01, "symmetry_number": 6}, "HCl": {"spin": "singlet", "reacting_bonds": ["H–Cl 1.28 Å, order 0.99"], "dipole_D": 1.26, "symmetry_number": 1}, "Al(CH3)2Cl": {"spin": "singlet", "reacting_bonds": ["Al–Cl 2.11 Å, order 1.14"], "charges_e": ["Al +0.58"], "dipole_D": 2.18, "symmetry_number": 2}, "CH4": {"spin": "singlet", "reacting_bonds": ["H–C 1.10 Å, order 1.00"], "dipole_D": 0.0, "symmetry_number": 12}}, "reaction_enthalpy_at_298_K_kJ_mol": {"ωB97M-V": -173.7, "PW6B95-D3(BJ)": -177.8, "PBE0-D3(BJ)": -173.3, "r²SCAN-D4": -178.6, "CCSD(T)": -174.3, "range": "5.3 kJ/mol, 3% of their mean size", "signs": "agree"}, "of_which_zero_point_kJ_mol": 12.0, "reaction_entropy_at_298_K_J_mol_K": -4.2, "ωB97M-V_reaction_free_energy_at_1_bar_kJ_mol": {"100 °C": -172.3, "200 °C": -172.0, "300 °C": -171.5, "400 °C": -170.9}, "paths": [{"whole_spin": "singlet", "tries": 128, "path": "The lowest found. A lower one may exist.", "stages": [{"saddle_between": "the reactants' complex and the products' complex, by descents on the potential, whose saddle is like this one", "imaginary_mode_cm-1": "574i", "enthalpy_over_the_free_reactants_at_298_K_kJ_mol": {"ωB97M-V": -3.2, "PW6B95-D3(BJ)": -7.5, "PBE0-D3(BJ)": -17.0, "r²SCAN-D4": -22.9, "CCSD(T)": 1.5, "range": "24.4 kJ/mol, 234% of their mean size", "signs": "too near zero to tell"}, "of_which_zero_point_kJ_mol": 3.3, "entropy_at_298_K_J_mol_K": -139.4, "parting": ["Al–C 2.04 Å, order 0.83", "H–Cl 1.40 Å, order 0.68"], "forming": ["Al–Cl 2.51 Å, order 0.41", "H–C 1.68 Å, order 0.18"], "charge_on_the_first_reactants_atoms_e": -0.04, "structure_Å": "Al 0.00 0.00 0.00; C 1.18 1.54 -0.17; H 1.27 1.88 -1.21; H 0.83 2.39 0.43; H 2.20 1.30 0.18; C 0.20 -1.37 -1.49; H -0.47 -2.24 -1.55; H 1.14 -1.77 -1.05; H 0.48 -1.06 -2.51; C -0.67 -0.74 1.67; H 0.12 -1.29 2.22; H -1.04 0.06 2.35; H -1.51 -1.44 1.51; Cl -2.06 0.66 -1.28; H -1.13 -0.35 -1.57"}]}], "rates": {"°C": [100, 200, 300, 400], "log10_rate_constant_cm3_per_molecule_and_s": {"ωB97M-V": [-13.2, -13.1, -13.0, -12.9], "PW6B95-D3(BJ)": [-12.6, -12.6, -12.6, -12.6], "PBE0-D3(BJ)": [-11.3, -11.6, -11.7, -11.8], "r²SCAN-D4": [-10.5, -10.9, -11.2, -11.4], "CCSD(T)": [-13.8, -13.6, -13.4, -13.2], "range": [3.3, 2.7, 2.2, 1.8]}, "ωB97M-V_log10_chance_per_collision": [-3.9, -3.8, -3.7, -3.7], "ωB97M-V_limited_at_300_°C_by": "a saddle", "ωB97M-V_tunnelling_factor_at_the_highest_saddle": [1.0, 1.0, 1.0, 0.99]}, "doubts": ["Some of these results are doubtful; see the notes after them."], "notes_on_the_results": {"doubts": ["Its highest saddle lies below the free reactants in electronic energy, where transition-state theory overstates the rate. No barrier was sought on the way into the complex before it."]}, "run_times": ["search over shapes, conformers and spins, with the learned potential OrbMol-v2, 4 runs (2 to 13 atoms): 9 to 28 s each on 4 vCPUs (AMD EPYC, Intel Xeon).", "ωB97X-D3(BJ) relaxations and vibrations, and single points in four functionals, in PySCF, 4 runs (2 to 13 atoms): 8 to 320 s each on 4 vCPUs (AMD EPYC).", "search for a reaction's path, with the learned potential OrbMol-v2, 2 runs (15 atoms): 293 to 346 s each on 16 vCPUs (AMD EPYC).", "ωB97X-D3(BJ) saddle search and vibrations, and single points in four functionals, in PySCF (15 atoms): 396 s on 8 vCPUs (AMD EPYC).", "CCSD(T) in a triple-zeta basis, and MP2 in that and a quadruple-zeta one, in PySCF (15 atoms): 511 s on 16 vCPUs (AMD EPYC).", "CCSD(T) in a triple-zeta basis, and MP2 in that and a quadruple-zeta one, in PySCF, 2 runs (10 to 13 atoms): 167 to 398 s each on 8 vCPUs (AMD EPYC).", "CCSD(T) in a triple-zeta basis, and MP2 in that and a quadruple-zeta one, in PySCF, 2 runs (2 to 5 atoms): 4 to 7 s each on 4 vCPUs (AMD EPYC)."]}